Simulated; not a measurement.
{"title": "Ordered monolayers of R–COOH (R = 1H,1H,2H,2H-perfluorodecyl) on bare Rh(111)", "method": "Plane-wave PAW DFT in VASP 6.6.1, at 0 K with no vibrations. rev-vdW-DF2 relaxed the structures, and r²SCAN+rVV10, optB88-vdW and BEEF-vdW are single points on those. The three vdW-DFs use VASP's recommended PAW datasets at 500 eV, and r²SCAN+rVV10 harder ones at 600 eV. The single points have real-space projectors, a dipole correction and on a metal a finer mesh of k-points than the relaxations. Smearing is Gaussian, of 0.15 eV on a metal and otherwise 0.03, and energies are extrapolated to none. At each density, rigid molecules with extended chains were packed from random starts, the learned potential PET-MAD-S with D3 relaxed and varied the best of those, and DFT relaxed the lowest few. The free molecule is the lowest of up to four conformers, with its chain extended.", "known_errors": "This kind of calculation missed our marks against measured monolayers, each of which was compared at its measured density, or else at the one with the lowest energy per molecule. For 33 layers the change of work function was off by 0.5 to 0.6 eV (69 to 87%, by the functional), mostly too negative, which is about as poor as guessing one value. Only 8 of those were measured from a clean face, and there rev-vdW-DF2 was off by 0.4 eV (56%). The tilts of 22 were off by 23° (109%), mostly too large. The thicknesses of 13 were off by 18%, and the densities of 18 by 19%, both mostly too small. The energies are unchecked. A second, harder search of 55 random layers found a packing over 0.1 eV lower for 3 of them, by up to 0.3 eV (16%). It moved their changes of work function, which depend strongly on the packing, by about 0.14 eV (12%) on average, and by up to 1.6 eV. Finer k-points moved 16 layers' energies by at most 0.02 eV (0.3% on average). The layer is a perfect crystal with at most three molecules in its cell, on a flat face. So small a cell can space the heads unevenly, which overstates a layer's crowding. A real layer has disordered chains, domains and pinholes, and may rebuild the face, as thiolates do on Cu, Ag and Au by binding adatoms. The search started from the stated form of the head, with acidic protons free to move, so another form may be lower. No barrier to forming the layer, or to its falling apart, was calculated. The energies leave out the entropy that a gas loses on binding, and any solvent, so they don't by themselves say which density forms. ", "face": {"name": "bare Rh(111)", "made": "The slab was cut from the bulk crystal, with 4 atomic layers. The lowest 2 are held at the bulk's places. It keeps the lattice constants of r²SCAN+rVV10, and was relaxed again in each layer's own cell.", "caveat": "In r²SCAN+rVV10 this slab is slightly lower with weak magnetic moments, which are probably an artefact of the functional."}, "molecule": {"formula": "C₁₁H₅F₁₇O₂", "smiles": "OC(=O)CCC(F)(F)C(F)(F)C(F)(F)C(F)(F)C(F)(F)C(F)(F)C(F)(F)C(F)(F)F", "R": "1H,1H,2H,2H-perfluorodecyl"}, "equation": "R–COOH → RCOO* + ½ H₂", "notation": "* marks what is on the face, and a negative energy is downhill from the clean face and the gas. A tilt is from the face's normal, and the thickness runs from the clean face's highest atom to each molecule's highest, both other than H, and is averaged over the cell's molecules. The change of work function is that of the vacuum level over the face, against that under the slab.", "layers": [{"molecules_per_nm²": 3.22, "area_per_molecule_Å²": 31.1, "molecules_in_the_cell": 2, "k_points": "4×8", "energy_of_the_equation_per_molecule_eV": {"rev-vdW-DF2": -1.46, "r²SCAN+rVV10": -1.82, "optB88-vdW": -1.99, "BEEF-vdW": -1.39}, "energy_per_area_in_rev-vdW-DF2_eV_per_nm²": -4.7, "change_of_work_function_eV": {"rev-vdW-DF2": 0.45, "r²SCAN+rVV10": 0.51, "optB88-vdW": 0.51, "BEEF-vdW": 0.66}, "work_function_of_the_clean_slab_eV": {"rev-vdW-DF2": 5.45, "r²SCAN+rVV10": 5.24, "optB88-vdW": 5.46, "BEEF-vdW": 5.36}, "tilt_of_each_tail_degrees": [34, 36], "thickness_Å": 14.4, "gauche_bonds_within_the_cell's_tails": 0, "each_molecule's_bonds_to_the_face_Å": ["O–Rh 2.08, O–Rh 2.08", "O–Rh 2.08, O–Rh 2.10"], "packings_relaxed_with_the_potential": 80, "DFT's_other_packings_above_it_eV_per_molecule": [0.02, 0.02]}, {"molecules_per_nm²": 2.68, "area_per_molecule_Å²": 37.3, "molecules_in_the_cell": 1, "k_points": "6×8", "energy_of_the_equation_per_molecule_eV": {"rev-vdW-DF2": -1.56, "r²SCAN+rVV10": -1.9, "optB88-vdW": -2.1, "BEEF-vdW": -1.46}, "energy_per_area_in_rev-vdW-DF2_eV_per_nm²": -4.2, "change_of_work_function_eV": {"rev-vdW-DF2": -0.84, "r²SCAN+rVV10": -0.81, "optB88-vdW": -0.8, "BEEF-vdW": -0.68}, "work_function_of_the_clean_slab_eV": {"rev-vdW-DF2": 5.45, "r²SCAN+rVV10": 5.24, "optB88-vdW": 5.46, "BEEF-vdW": 5.36}, "tilt_of_each_tail_degrees": [48], "thickness_Å": 12.5, "gauche_bonds_within_the_cell's_tails": 1, "each_molecule's_bonds_to_the_face_Å": ["O–Rh 2.08, O–Rh 2.09"], "packings_relaxed_with_the_potential": 72, "DFT's_other_packings_above_it_eV_per_molecule": [0.07, 0.07]}, {"molecules_per_nm²": 2.3, "area_per_molecule_Å²": 43.5, "molecules_in_the_cell": 1, "k_points": "7×7", "energy_of_the_equation_per_molecule_eV": {"rev-vdW-DF2": -1.36, "r²SCAN+rVV10": -1.69, "optB88-vdW": -1.84, "BEEF-vdW": -1.24}, "energy_per_area_in_rev-vdW-DF2_eV_per_nm²": -3.1, "change_of_work_function_eV": {"rev-vdW-DF2": -0.64, "r²SCAN+rVV10": -0.6, "optB88-vdW": -0.61, "BEEF-vdW": -0.48}, "work_function_of_the_clean_slab_eV": {"rev-vdW-DF2": 5.46, "r²SCAN+rVV10": 5.24, "optB88-vdW": 5.47, "BEEF-vdW": 5.36}, "tilt_of_each_tail_degrees": [56], "thickness_Å": 12.0, "gauche_bonds_within_the_cell's_tails": 0, "each_molecule's_bonds_to_the_face_Å": ["O–Rh 2.08, O–Rh 2.09"], "packings_relaxed_with_the_potential": 67, "DFT's_other_packings_above_it_eV_per_molecule": [0.0, 0.02]}], "between_the_densities": {"molecules_per_nm²_with_the_lowest_energy_per_molecule": {"rev-vdW-DF2": 2.68, "r²SCAN+rVV10": 2.68, "optB88-vdW": 2.68, "BEEF-vdW": 2.68}, "one_density_is_within_0.05_eV_of_the_lowest_in_every_method": true, "energy_of_each_added_molecule_eV": {"from 2.30 to 2.68 per nm²": {"rev-vdW-DF2": -2.8, "r²SCAN+rVV10": -3.2, "optB88-vdW": -3.7, "BEEF-vdW": -2.8}, "from 2.68 to 3.22 per nm²": {"rev-vdW-DF2": -0.9, "r²SCAN+rVV10": -1.4, "optB88-vdW": -1.5, "BEEF-vdW": -1.0}}, "note": "An added molecule's energy is a small difference between two layers, which magnifies their errors several times."}, "structure_of_one_layer": {"molecules_per_nm²": 3.22, "cell_Å": [[-9.375, 6.959, 0.0], [-2.679, -4.639, 0.0], [0.0, 0.0, 42.0]], "atoms_Å": ["Rh -8.04 1.55 1.00 held", "Rh -6.70 0.77 3.19 held", "Rh -5.36 0.01 5.37", "Rh -4.02 -0.77 7.51", "Rh -10.71 1.55 1.00 held", "Rh -9.37 0.77 3.19 held", "Rh -8.05 -0.00 5.36", "Rh -6.67 -0.77 7.49", "Rh -6.70 3.87 1.00 held", "Rh -5.36 3.09 3.19 held", "Rh -4.02 2.32 5.36", "Rh -2.67 1.54 7.51", "Rh -9.37 3.87 1.00 held", "Rh -8.04 3.09 3.19 held", "Rh -6.70 2.32 5.37", "Rh -5.35 1.54 7.58", "Rh -2.68 -3.09 1.00 held", "Rh -10.71 3.09 3.19 held", "Rh -9.38 2.32 5.36", "Rh -8.04 1.53 7.51", "Rh -2.68 1.55 1.00 held", "Rh -1.34 0.77 3.19 held", "Rh 0.00 0.00 5.36", "Rh -10.72 1.53 7.50", "Rh -1.34 -0.77 1.00 held", "Rh -9.37 5.41 3.19 held", "Rh -8.04 4.63 5.40", "Rh -6.69 3.86 7.60", "Rh -4.02 -0.77 1.00 held", "Rh -2.68 -1.55 3.19 held", "Rh -1.33 -2.32 5.37", "Rh -9.39 3.86 7.59", "Rh -6.70 -0.77 1.00 held", "Rh -5.36 -1.55 3.19 held", "Rh -4.01 -2.32 5.37", "Rh -2.69 -3.09 7.59", "Rh -5.36 1.55 1.00 held", "Rh -4.02 0.77 3.19 held", "Rh -2.67 0.00 5.35", "Rh -1.35 -0.75 7.51", "O -11.89 3.81 9.67", "C -10.75 3.82 10.24", "O -9.61 3.84 9.66", "C -10.75 3.82 11.76", "C -9.62 2.95 12.32", "C -9.49 3.15 13.82", "F -10.71 2.94 14.44", "F -9.11 4.46 14.08", "C -8.45 2.20 14.49", "F -8.97 0.94 14.48", "F -7.32 2.19 13.71", "C -8.05 2.61 15.95", "F -7.15 3.63 15.86", "F -9.15 3.06 16.61", "C -7.40 1.46 16.80", "F -8.40 0.66 17.27", "F -6.58 0.73 15.99", "C -6.56 1.98 18.02", "F -5.37 2.45 17.55", "F -7.24 3.01 18.62", "C -6.27 0.88 19.09", "F -7.43 0.62 19.77", "F -5.87 -0.26 18.44", "C -5.17 1.25 20.14", "F -3.97 1.39 19.50", "F -5.50 2.45 20.72", "C -4.96 0.21 21.28", "F -6.06 0.10 22.06", "F -3.93 0.62 22.05", "F -4.67 -1.01 20.77", "H -11.74 3.51 12.11", "H -10.60 4.87 12.08", "H -8.67 3.20 11.84", "H -9.83 1.88 12.13", "O -6.37 3.79 9.67", "C -5.66 2.87 10.21", "O -5.30 1.78 9.65", "C -5.13 3.16 11.59", "C -4.42 1.97 12.25", "C -3.68 2.42 13.49", "F -4.53 3.11 14.33", "F -2.66 3.29 13.13", "C -3.05 1.25 14.30", "F -4.08 0.46 14.73", "F -2.27 0.52 13.43", "C -2.17 1.65 15.54", "F -1.00 2.18 15.07", "F -2.83 2.60 16.25", "C -1.83 0.45 16.50", "F -2.98 -0.03 17.04", "F -1.24 -0.53 15.74", "C -0.87 0.83 17.68", "F 0.35 1.19 17.17", "F -1.40 1.89 18.35", "C -0.64 -0.33 18.72", "F -1.79 -0.52 19.43", "F -0.34 -1.48 18.04", "C 0.53 -0.06 19.73", "F 1.72 -0.18 19.08", "F 0.41 1.21 20.22", "C 0.56 -1.03 20.96", "F -0.49 -0.82 21.78", "F 1.70 -0.80 21.65", "F 0.56 -2.32 20.55", "H -5.95 3.55 12.22", "H -4.42 4.00 11.46", "H -3.70 1.53 11.55", "H -5.14 1.19 12.53"]}, "run_times": ["rev-vdW-DF2 relaxation of a molecule in VASP, with the learned potential PET-MAD-S choosing the steps, 2 runs (35 atoms): 858 to 1,319 s each on 32 vCPUs (AMD EPYC).", "single points of a molecule in VASP, in rev-vdW-DF2, optB88-vdW, BEEF-vdW (35 atoms): 770 s on 32 vCPUs (Intel Xeon).", "single points of a molecule in VASP, in r²SCAN+rVV10 (35 atoms): 726 s on 32 vCPUs (AMD EPYC).", "rev-vdW-DF2 relaxation of a molecule in VASP, with the learned potential PET-MAD-S choosing the steps (2 atoms): 160 s on 8 vCPUs (AMD EPYC).", "single points of a molecule in VASP, in rev-vdW-DF2, optB88-vdW, BEEF-vdW (2 atoms): 206 s on 8 vCPUs (AMD EPYC).", "single points of a molecule in VASP, in r²SCAN+rVV10 (2 atoms): 183 s on 8 vCPUs (AMD EPYC).", "search over packings with the learned potential PET-MAD-S and D3 (108 atoms): 516 s on 32 vCPUs (Intel Xeon).", "rev-vdW-DF2 relaxation in VASP, with the learned potential PET-MAD-S choosing the steps, 9 runs (58 to 108 atoms): 1,557 to 17,612 s each on 32 vCPUs (AMD EPYC, Intel Xeon).", "rev-vdW-DF2 relaxation in VASP, with the learned potential PET-MAD-S choosing the steps, 7 runs (24 to 40 atoms): 1,317 to 3,642 s each on 16 vCPUs (AMD EPYC, Intel Xeon).", "single points in VASP, in rev-vdW-DF2, optB88-vdW, BEEF-vdW, 4 runs (58 to 108 atoms): 5,204 to 13,076 s each on 32 vCPUs (AMD EPYC).", "single points in VASP, in rev-vdW-DF2, optB88-vdW, BEEF-vdW, 4 runs (24 to 40 atoms): 5,047 to 8,014 s each on 16 vCPUs (AMD EPYC, Intel Xeon).", "single points in VASP, with no result as it ran out of memory: 5,879 s on 32 vCPUs (AMD EPYC).", "single points in VASP, in r²SCAN+rVV10 (108 atoms): 11,491 s on 60 vCPUs (Intel Xeon).", "single points in VASP, in rev-vdW-DF2, with spin, 3 runs (58 to 108 atoms): 1,240 to 2,963 s each on 32 vCPUs (AMD EPYC).", "single points in VASP, in r²SCAN+rVV10, 5 runs (24 to 62 atoms): 6,478 to 14,657 s each on 32 vCPUs (AMD EPYC, Intel Xeon).", "search over packings with the learned potential PET-MAD-S and D3, 2 runs (58 to 62 atoms): 291 to 532 s each on 16 vCPUs (AMD EPYC, Intel Xeon)."]}